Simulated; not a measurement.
{"series": "Wet etching by two HF, with 3 further water molecules: SiF₃ bound to N", "what_changes": "the group that leaves", "about": "These values are gathered from the members' own records, and the series may have further members that aren't given here. A pair of members is compared in the methods that have both. The methods disagree on it if two put it in opposite orders, each by more than any stated margin, and it's otherwise too close to tell if one is within that margin. Signs are counted likewise. A percentage is null where the mean size is within the margin. Agreement between methods doesn't show that they're right.", "quantities": [{"quantity": "the free-energy barrier at 25 °C, in kJ/mol, as the largest rise from the separate reactants, their complex or an intermediate", "methods_and_checks": ["Each cluster is a free molecule, whose name gives the bond that breaks after a dash, or as atoms 1 and 2 of its SMILES, and one step's rate isn't a film's etch rate. The functionals' values are def2-TZVPD single points by PySCF 2.15.1, in SMD water unless another continuum is named, on B3LYP-D4's structures, which a learned potential proposed, and with B3LYP-D4's vibrations. Any CCSD(T) is Psi4 1.11's DLPNO, with MP2's correction to the basis limit and ωB97M-V's solvation. The separate reactants are the cluster alone, and the etchant with its waters, each at 1 mol/L but for water, which is pure. Every method's barrier is along the path whose top is the lowest found by ωB97M-V, though it may start from a minimum beside that path, and every method's highest free energy is on that same path, which needn't be the lowest by the other methods. These calculations missed their check against measurements. ωB97M-V's barriers are 13 kJ/mol (17%) off on average for molecules in water, and order 49 of 53 clearly different pairs rightly, but its differences are about as far off as the measured ones are large. Against films' etch rates it's 27 kJ/mol (30%) off for Si, Ge and their compounds, and 44 (54%) too low for metals' oxides. It orders only 24 of 35 clear pairs of films rightly, and wrongly makes nitride faster than silica in dilute HF, and Ge slower than Si in H₂O₂.", "The etchant's parts start together, and the cost of bringing them together from a dilute bath is left out."], "members": [{"member": "SiF₃–NHSiH₃", "note": "Associative. Its zero leaves out the coming together of HF and HF from a dilute bath, whose free energy is +4 kJ/mol by ωB97M-V at 1 mol/L, from three waters round each. Its record lists a doubt.", "ωB97M-V": 41.6, "PBE0-D3(BJ)": 39.5, "r²SCAN-D4": 42.3, "LC-ωPBE-D3(BJ)": 43.2, "CCSD(T)": 38.9, "ωB97M-V in C-PCM": 46.6}, {"member": "SiF₃–N(SiH₃)₂", "note": "Associative. Its zero leaves out the coming together of HF and HF from a dilute bath, whose free energy is +4 kJ/mol by ωB97M-V at 1 mol/L, from three waters round each.", "ωB97M-V": 39.4, "PBE0-D3(BJ)": 44.0, "r²SCAN-D4": 32.8, "LC-ωPBE-D3(BJ)": 42.6, "ωB97M-V in C-PCM": 51.4}], "agreement": {"margin": 4.0, "all methods": {"on_each_member's_sign": {"agree": 2, "disagree": 0}, "on_each_pair's_order": {"agree": 0, "disagree": 1}}, "PBE0-D3(BJ) against ωB97M-V": {"on_each_member's_sign": {"agree": 2, "disagree": 0}, "on_each_pair's_order": {"agree": 0, "disagree": 0, "too_close_to_tell": 1}, "mean_difference": 1.25, "mean_absolute_difference_as_percent_of_the_mean_size": 8.3, "mean_absolute_difference_in_changes_between_members_as_percent_of_their_mean_size": null}, "r²SCAN-D4 against ωB97M-V": {"on_each_member's_sign": {"agree": 2, "disagree": 0}, "on_each_pair's_order": {"agree": 0, "disagree": 0, "too_close_to_tell": 1}, "mean_difference": -2.95, "mean_absolute_difference_as_percent_of_the_mean_size": 9.0, "mean_absolute_difference_in_changes_between_members_as_percent_of_their_mean_size": null}, "LC-ωPBE-D3(BJ) against ωB97M-V": {"on_each_member's_sign": {"agree": 2, "disagree": 0}, "on_each_pair's_order": {"agree": 0, "disagree": 0, "too_close_to_tell": 1}, "mean_difference": 2.4, "mean_absolute_difference_as_percent_of_the_mean_size": 5.9, "mean_absolute_difference_in_changes_between_members_as_percent_of_their_mean_size": null}, "ωB97M-V in C-PCM against ωB97M-V": {"on_each_member's_sign": {"agree": 2, "disagree": 0}, "on_each_pair's_order": {"agree": 0, "disagree": 0, "too_close_to_tell": 1}, "mean_difference": 8.5, "mean_absolute_difference_as_percent_of_the_mean_size": 21.0, "mean_absolute_difference_in_changes_between_members_as_percent_of_their_mean_size": null}}}, {"quantity": "the path's highest free energy above the separate reactants at 25 °C, in kJ/mol", "methods_and_checks": ["Each cluster is a free molecule, whose name gives the bond that breaks after a dash, or as atoms 1 and 2 of its SMILES, and one step's rate isn't a film's etch rate. The functionals' values are def2-TZVPD single points by PySCF 2.15.1, in SMD water unless another continuum is named, on B3LYP-D4's structures, which a learned potential proposed, and with B3LYP-D4's vibrations. Any CCSD(T) is Psi4 1.11's DLPNO, with MP2's correction to the basis limit and ωB97M-V's solvation. The separate reactants are the cluster alone, and the etchant with its waters, each at 1 mol/L but for water, which is pure. Every method's barrier is along the path whose top is the lowest found by ωB97M-V, though it may start from a minimum beside that path, and every method's highest free energy is on that same path, which needn't be the lowest by the other methods. These calculations missed their check against measurements. ωB97M-V's barriers are 13 kJ/mol (17%) off on average for molecules in water, and order 49 of 53 clearly different pairs rightly, but its differences are about as far off as the measured ones are large. Against films' etch rates it's 27 kJ/mol (30%) off for Si, Ge and their compounds, and 44 (54%) too low for metals' oxides. It orders only 24 of 35 clear pairs of films rightly, and wrongly makes nitride faster than silica in dilute HF, and Ge slower than Si in H₂O₂.", "The etchant's parts start together, and the cost of bringing them together from a dilute bath is left out."], "members": [{"member": "SiF₃–NHSiH₃", "ωB97M-V": 30.3, "PBE0-D3(BJ)": 32.3, "r²SCAN-D4": 22.8, "LC-ωPBE-D3(BJ)": 32.2, "CCSD(T)": 38.9, "ωB97M-V in C-PCM": 43.5}, {"member": "SiF₃–N(SiH₃)₂", "ωB97M-V": 39.4, "PBE0-D3(BJ)": 44.0, "r²SCAN-D4": 32.8, "LC-ωPBE-D3(BJ)": 42.6, "ωB97M-V in C-PCM": 51.4}], "agreement": {"margin": 4.0, "all methods": {"on_each_member's_sign": {"agree": 2, "disagree": 0}, "on_each_pair's_order": {"agree": 1, "disagree": 0}}, "PBE0-D3(BJ) against ωB97M-V": {"on_each_member's_sign": {"agree": 2, "disagree": 0}, "on_each_pair's_order": {"agree": 1, "disagree": 0}, "mean_difference": 3.3, "mean_absolute_difference_as_percent_of_the_mean_size": 9.5, "mean_absolute_difference_in_changes_between_members_as_percent_of_their_mean_size": 28.6}, "r²SCAN-D4 against ωB97M-V": {"on_each_member's_sign": {"agree": 2, "disagree": 0}, "on_each_pair's_order": {"agree": 1, "disagree": 0}, "mean_difference": -7.05, "mean_absolute_difference_as_percent_of_the_mean_size": 20.2, "mean_absolute_difference_in_changes_between_members_as_percent_of_their_mean_size": 9.9}, "LC-ωPBE-D3(BJ) against ωB97M-V": {"on_each_member's_sign": {"agree": 2, "disagree": 0}, "on_each_pair's_order": {"agree": 1, "disagree": 0}, "mean_difference": 2.55, "mean_absolute_difference_as_percent_of_the_mean_size": 7.3, "mean_absolute_difference_in_changes_between_members_as_percent_of_their_mean_size": 14.3}, "ωB97M-V in C-PCM against ωB97M-V": {"on_each_member's_sign": {"agree": 2, "disagree": 0}, "on_each_pair's_order": {"agree": 1, "disagree": 0}, "mean_difference": 12.6, "mean_absolute_difference_as_percent_of_the_mean_size": 36.2, "mean_absolute_difference_in_changes_between_members_as_percent_of_their_mean_size": 13.2}}}]}